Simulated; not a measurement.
{"formula": "Li2ZrCl6", "space_group": "P-31c", "property": "orbital make-up of the electronic states", "method": {"name": "r²SCAN+rVV10, with Löwdin's projections of the states", "program": "our DFT code", "known_error": "In our tests on 61 crystals, our DFT code and VASP agreed within 0.05 eV on a centre and 1 point on a share nine times in ten, but another choice of orbitals often changes a share by 10 to 60% of itself, and typically moves a centre by 0.1 eV, or by 0.3 for an early metal's d and 0.7 for a metal's p."}, "notes": ["Our DFT code projects the states on free atoms' orbitals, made orthogonal by Löwdin's method, and our own script averages over energy, so counts and shares are approximate.", "A shell's centre is the mean energy of the middle 80% of its filled states, over all its element's atoms, and its marks are the means around their 10% and 90% points. Its count includes its share of the bonds, so a formally empty shell has one too.", "Energies are from the valence-band top, and states are counted down to −17 eV. A shell may have gaps between its marks, so its centre is a mean and needn't be a level. Weight in a distant band can pull a mark far out, and the centre too.", "The shares of the highest filled and the lowest empty state are means over any states that are degenerate with them. Those within 0.3 eV can differ, since a flatter band nearby can outweigh that state.", "The rest of the states lies in shells that aren't named, such as most elements' outer s, or in no orbital, as between the atoms. Most metals' empty p shells aren't projected on, so their neighbours' counts and shares take in part of that weight.", "The remaining notes are on the crystal's structure and ground state.", "The gap of a halide in r²SCAN+rVV10 is typically 25 to 35% too narrow, by our tests."], "structure": {"cell": {"a": 6.308, "c": 11.664}, "sites": [["Li", "2a", 0, 0, 0.25], ["Li", "2c", "1/3", "2/3", 0.25], ["Zr", "2d", "2/3", "1/3", 0.25], ["Cl", "12i", 0.0094, 0.3423, 0.6304]], "relaxed_in": "r²SCAN+rVV10", "starting_structure": "a guess, made by putting other elements into another crystal's structure, and relaxing or resizing it with learned potentials"}, "values": {"filled_shells": {"Zr 4d": {"electrons_per_atom": 2.4, "centre_eV": null, "lower_mark_eV": null, "upper_mark_eV": -1.5}, "Cl 3p": {"electrons_per_atom": 5.5, "centre_eV": -1.42, "lower_mark_eV": -2.8, "upper_mark_eV": -0.3}}, "shares_within_0.3_eV_of_the_valence_band_top_percent": {"Cl 3p": 99, "the rest": 1}, "shares_within_0.3_eV_of_the_conduction_band_bottom_percent": {"Zr 4d": 79, "Cl 3p": 17, "the rest": 4}, "shares_of_the_highest_filled_state_percent": {"Cl 3p": 99, "the rest": 1}, "shares_of_the_lowest_empty_state_percent": {"Zr 4d": 81, "Cl 3p": 13, "the rest": 6}}, "ground_state": {"method": "r²SCAN+rVV10", "program": "our DFT code", "energy_above_hull_meV_per_atom": 0, "magnetic_order": "none"}, "notes_on_the_results": {"notes": ["Part of Zr 4d lies far down, among the s bands, which pull its lower mark down to −11.9 eV, and can pull its centre too, which comes out at −3.15 eV, so neither is given as a value.", "The remaining notes are on the crystal's structure and ground state.", "An estimate puts this formula's other structure higher. It rests on a stored DFT result in our DFT code's r²SCAN, shifted by a fit to the scale of our DFT code's r²SCAN+rVV10. Only the shift depends on a structure that a learned potential relaxed."]}, "run_times": {"this_property": ["Our DFT code, r²SCAN+rVV10 single point with density of states (18 atoms, 75 k-points, 500-point k-mesh for the density of states): 8 s on 16 vCPUs (AMD EPYC)."]}}